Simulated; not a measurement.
{"formula": "Sr3ScAs3", "space_group": "Pnma", "property": "effective masses", "method": {"name": "r²SCAN+rVV10 without spin–orbit coupling or phonons, as the bare bands' conductivity masses, averaged over each edge's carriers at 300 K", "program": "The DFT code and BoltzTraP2 26.3.1", "known_error": "In our tests against HSE06 with spin–orbit coupling, r²SCAN's mean masses were 8% off for the electrons of 12 semiconductors and 13% off for the holes of nine, which were mostly too light."}, "notes": ["A carrier's mass is the harmonic mean over directions.", "The distance to the next band is the least at one k-point, among the states within 0.1 eV of the edge.", "Coordinates of k are in the reciprocal axes of the conventional cell.", "The remaining notes are on the crystal's structure and ground state.", "The gap in r²SCAN+rVV10 is typically 20 to 30% too narrow, by our tests."], "caution": "Some of these results are doubtful; see the notes after them.", "values": {"electron_mass_mₑ": 1.3, "electron_masses_by_direction_mₑ": {"along b": 1.0, "along c": 1.4, "along a": 1.9}, "electron_density_of_states_mass_mₑ": 2.1, "effective_density_of_conduction_states_at_300_K_per_cm3": 7.6e+19, "conduction_bottom_at": "zone-boundary point k = (0, 0.5, 0.5)", "distance_to_the_next_conduction_band_eV": 0.0, "hole_mass_mₑ": 2.5, "hole_masses_by_direction_mₑ": {"along c": 1.6, "along b": 2.3, "along a": 6.4}, "hole_density_of_states_mass_mₑ": 5.2, "effective_density_of_valence_states_at_300_K_per_cm3": 2.9e+20, "valence_top_at": "near k = (0.16, 0, 0.28)", "distance_to_the_next_valence_band_eV": 0.0}, "structure": {"cell": {"a": 12.827, "b": 4.489, "c": 14.332}, "sites": [["Sr", "4c", 0.0724, 0.25, 0.1], ["Sr", "4c", 0.2698, 0.25, 0.2905], ["Sr", "4c", 0.3496, 0.25, -0.0012], ["Sc", "4c", 0.0502, 0.25, 0.7033], ["As", "4c", 0.0408, 0.25, 0.3555], ["As", "4c", 0.0993, 0.25, 0.8828], ["As", "4c", 0.24, 0.25, 0.6301]], "relaxed_in": "r²SCAN+rVV10", "starting_structure": "a guess, made by putting other elements into another crystal's structure, and relaxing or resizing it with learned potentials"}, "ground_state": {"method": "r²SCAN+rVV10", "program": "dft", "energy_above_hull_meV_per_atom": 0, "magnetic_order": "none"}, "notes_on_the_results": {"notes": ["Two bands meet at the conduction bottom, to within 5 meV.", "A check of the slopes at some points suggests that the interpolation makes the holes about 7% too light."]}, "run_times": {"this_property": ["r²SCAN+rVV10 single point with band energies, 6 runs (28 atoms, 12 k-points): from 22 s (bands at 24 k-points) to 4.0 min (bands at 320 k-points) on 16 vCPUs (AMD EPYC), summing to 13 min.", "r²SCAN+rVV10 single point with band energies (28 atoms, 12 k-points, bands at 2 k-points): 24 s on 4 vCPUs (AMD EPYC).", "BoltzTraP2, band interpolation and Boltzmann transport (28 atoms, 20 bands, 581 irreducible k-points): 14 s on 4 vCPUs (AMD EPYC).", "Together these used 3.5 vCPU-hours."]}}